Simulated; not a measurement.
{"series": "Planar faults in rock-salt NbC", "what_changes": "the fault or slip", "about": "These values are gathered from the members' own records, and the series may have further members that aren't given here. A pair of members is compared in the methods that have both. The methods disagree on it if two put it in opposite orders, each by more than any stated margin, and it's otherwise too close to tell if one is within that margin. Signs are counted likewise. A percentage is null where the mean size is within the margin. Agreement between methods doesn't show that they're right.", "quantities": [{"quantity": "the fault's energy, in mJ/m²", "methods_and_checks": ["r²SCAN relaxed a member in the DFT code, with plane waves and PAW, and any other functional is a single point on that structure, scaled to its own volume but for HSE06 and TASK. Boundaries of this sort haven't been checked against measurements."], "members": [{"member": "coherent twin boundary through the anions on (1 1 1)", "r2SCAN": 648.0, "PBEsol": 710.0, "RPBE": 599.0, "LDA": 749.0}, {"member": "coherent twin boundary through the cations on (1 1 1)", "r2SCAN": 191.0, "PBEsol": 170.0, "RPBE": 183.0, "LDA": 165.0}], "agreement": {"margin": 2.0, "all methods": {"on_each_member's_sign": {"agree": 2, "disagree": 0}, "on_each_pair's_order": {"agree": 1, "disagree": 0}}, "PBEsol against r2SCAN": {"on_each_member's_sign": {"agree": 2, "disagree": 0}, "on_each_pair's_order": {"agree": 1, "disagree": 0}, "mean_difference": 20.5, "mean_absolute_difference_as_percent_of_the_mean_size": 9.9, "mean_absolute_difference_in_changes_between_members_as_percent_of_their_mean_size": 18.2}, "RPBE against r2SCAN": {"on_each_member's_sign": {"agree": 2, "disagree": 0}, "on_each_pair's_order": {"agree": 1, "disagree": 0}, "mean_difference": -28.5, "mean_absolute_difference_as_percent_of_the_mean_size": 6.8, "mean_absolute_difference_in_changes_between_members_as_percent_of_their_mean_size": 9.0}, "LDA against r2SCAN": {"on_each_member's_sign": {"agree": 2, "disagree": 0}, "on_each_pair's_order": {"agree": 1, "disagree": 0}, "mean_difference": 37.5, "mean_absolute_difference_as_percent_of_the_mean_size": 15.1, "mean_absolute_difference_in_changes_between_members_as_percent_of_their_mean_size": 27.8}}}]}